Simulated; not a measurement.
{"material": "Pm-3m VTc(111) on R-3m NiBr₂(0001)", "family": "metals on semiconductors and insulators", "design": {"substrate": "NiBr2", "film": "VTc", "fit": 1}, "method": "One abrupt interface between two stoichiometric slabs in vacuum, at 0 K, with the film strained to the substrate. Indices are on the axes of each space group's standard setting. Each crystal was relaxed beforehand in r²SCAN+rVV10 in VASP. The learned potential PET-MAD ranked its faces and endings, and with D3 chose the arrangement, and but for magnetic metals and some other magnets set the film's thinning and inner displacements and each slab's far face, which DFT holds as they are. r²SCAN+rVV10 in our DFT code (PAW, 480 eV, dipole correction) relaxed up to 6 Å on each side of the interface, and the same atoms of each slab alone, for up to three pairs of endings. The values are those of the pair with the highest work of separation less the cost of its two cuts, which is the potential's less what the bare slabs gain in DFT. Band edges are those of the unstrained bulk crystals in HSE06, plus any spin–orbit shift from r²SCAN in VASP, lined up by the atoms' potentials in each slab's middle, and followed to the interface along any field there.", "check_against_measurements": {"summary": "The barriers were compared with published measurements on 249 pairs, whatever face was measured and with a pair's two barriers related by its measured gap, and were 0.45 eV off for electrons and 0.53 for holes (root mean square), with the largest misses on wide gaps. Their differences between two substrates under one metal beat predicting none, though for electrons only narrowly without the gaps of over 5 eV, but those between two metals on one substrate didn't: they were 0.44 eV off against 0.38, though 70% of those measured at 0.2 eV or more had the right sign. The works were compared with those of 62 pairs, mostly from liquid drops on ceramics or glass and then raised by 28% (the median by which the solid metals' calculated surface energies exceed their liquids' measured surface tensions), and were 0.76 J/m² too high on average, most of all on nitrides, SiC and diamond, and their differences were worse than predicting none (1.04 against 0.54 J/m²). The dipole is unchecked. Where two metals' barriers were calculated to differ by 0.65 eV or more, the measured difference was typically a third of that, so a ranking of metals is the calculation's, and may not hold in real contacts. The 25 electron barriers that were calculated at 0.6 eV or less, with 1.5 eV or more for holes, were 0.5 eV too low on average. About a fifth of the library was added after this comparison: most of its magnets, ordered alloys and semimetals, every crystal of over 24 atoms, and those with Pr, Nd or a noble gas. Eleven electron barriers with those metals, seven of them Cr's, were then 0.77 eV off, or 0.43 without Cr on BN, which was 2.2 eV too low. Three more were stopped unfinished.", "properties": {"electron barrier": {"bar": "missed, with an error in a change of substrate of 0.63 eV, against a bar of 0.40 and 1.31 for predicting no change", "least_change_taken_as_resolved": "0.65 eV"}, "hole barrier": {"bar": "missed, with an error in a change of substrate of 0.80 eV, against a bar of 0.40 and 1.71 for predicting no change", "least_change_taken_as_resolved": "0.8 eV"}}, "failed": {"a barrier's change between two metals on one substrate": "an error of 0.44 eV, against a bar of 0.40 and 0.38 for predicting no change", "work of separation": "an error in a change of 1.04 J/m², against a bar of 0.45 and 0.54 for predicting no change"}}, "known_limit": "Against measurements of liquid metals on crystals with a gap, this method's works of separation did worse than predicting no change. They are those of ideal, clean faces, and can be many times the measured ones, above all on diamond, SiC and nitrides. Our DFT code often warns that a k-mesh, which is shifted off Γ, lacks the crystal's symmetry. For 107 bulk crystals with that warning, the HSE06 gaps were within 0.1 eV of VASP's. Its effect on the slabs is untested.", "warnings": ["HSE06 can miss a magnet's gap by over 1 eV. It makes those of iron(III)'s and chromium(III)'s oxides too wide, and those of manganese(II)'s compounds too narrow.", "Nothing tests how far the two crystals would react in time, or whether this interface could be grown. Other faces, endings or oxygen contents can give very different values."], "substrate": {"formula": "NiBr2", "space_group": "R-3m", "lattice_lengths_A": [3.643, 3.643, 18.213], "face": "(0001)", "cells_in_the_ending": 1, "outer_planes_before_relaxing": "Br, Ni at 1.4 Å, Br at 2.8 Å", "on_the_relaxed_bare_face": "each element's outermost atom lies at a depth of 0.0 Å for Br and 1.4 Å for Ni", "hse06_gap_eV": 3.28, "r2scan_rvv10_gap_without_spin_orbit_coupling_eV": 1.82, "spin_orbit_coupling_included": true, "bare_ionisation_energy_eV": 7.15, "bare_electron_affinity_eV": 3.87}, "film": {"formula": "VTc", "space_group": "Pm-3m", "lattice_lengths_A": [3.003, 3.003, 3.003], "face": "(111)", "cells_in_the_ending": 1, "outer_planes_before_relaxing": "Tc, V at 0.9 Å, Tc at 1.7 Å, V at 2.6 Å", "on_the_relaxed_bare_face": "each element's outermost atom lies at a depth of 0.0 Å for Tc and 0.7 Å for V", "note": "The lattice lengths are the unstrained crystal's, and the bare levels the strained film's.", "bare_work_function_eV": 4.14}, "fit": "3 cells of VTc(111) on 4 of NiBr₂(0001), with [11-2] along [11-20], in 46.0 Å² and 78 atoms; the film is strained by −1.0% and −1.0% in the plane and +1.1% along its normal", "values": {"electron_barrier_eV": 1.05, "hole_barrier_eV": 2.23, "work_of_separation_J_per_m2": 1.23, "shortest_distance_across_A": 2.53, "interface_dipole_eV": -0.78}, "standard_errors": {}, "definitions": {"electron_barrier_eV": "The substrate's conduction edge less the Fermi level.", "hole_barrier_eV": "The Fermi level less the substrate's valence edge.", "work_of_separation_J_per_m2": "The energy to part the interface into two relaxed slabs, with the film still strained.", "shortest_distance_across_A": "The shortest distance between an atom of the substrate and one of the film.", "interface_dipole_eV": "How far joining raises the film's levels against the substrate's, from where a common vacuum level puts them."}, "search": ["the learned potential PET-MAD, with D3's dispersion, relaxed 32 placings of 2 pairs of endings, and has a work of separation of 0.58 J/m² for this one", "NiBr₂ ends, before relaxing and in one cell of its face, in Br, Ni at 1.4 Å, Br at 2.8 Å", "VTc ends, before relaxing and in one cell of its face, in Tc, V at 0.9 Å, Tc at 1.7 Å, V at 2.6 Å", "the potential has no spin, and was given Mg in place of Ni", "in the search, magnetic NiBr₂ kept its bulk's structure throughout"], "other_endings": ["in the same DFT with VTc ending in V, Tc at 0.9 Å, V at 1.7 Å, Tc at 2.6 Å, which ranks 0.16 J/m² behind: electron barrier 1.05 eV, hole barrier 2.24 eV, dipole −0.93 eV and work of separation 1.07 J/m², with a bare work function of 3.98 eV for VTc and Tc–Br nearest across (its joined cell's furthest atom, of Br, moved 0.77 Å)"], "bonding": "shortest distance across 2.53 Å (V–Br, the film's atom first); contacts within 1.17 times their covalent radii and 0.7 Å of both atoms' shortest: V–Br 2.2 per nm² at 2.53 Å, Tc–Br 13.1 per nm² at 2.63–3.04 Å", "magnetism": ["bulk NiBr₂ is antiferromagnetic, with 1.5 µB on Ni, which came lowest from 4 collinear starts in VASP's r²SCAN before it was relaxed, by 5 meV for each magnetic atom; longer and non-collinear orders weren't tried, and the real crystal's may differ", "in our DFT code's spheres, which differ from VASP's, its magnetic atoms nearest the interface have 1.3 µB on Ni, against 1.5 µB on Ni at the bare face; inside the slab they have 1.5 µB on Ni", "NiBr₂'s cells are counted as magnetic ones, and its slab's moments needn't cancel", "NiBr₂'s spin–orbit shifts are for one arbitrary direction of its spins", "with spins started as in the bulk, the joined cell has 5.9 µB, and its parts 8.0"], "moments_of_the_structures_atoms_bohr_magnetons": [0.17, 1.53, 0.17, -0.17, -1.53, -0.17, 0.12, 1.26, 0.09, 0.17, 1.53, 0.17, -0.17, -1.53, -0.17, 0.12, 1.26, 0.08, 0.17, 1.53, 0.17, -0.17, -1.53, -0.17, 0.12, 1.34, 0.08, 0.17, 1.53, 0.17, -0.17, -1.53, -0.17, 0.12, 1.26, 0.02, -0.01, 0.01, -0.02, 0.0, 0.0, 0.0, -0.01, 0.01, -0.01, 0.02, -0.01, 0.01, -0.05, 0.01, 0.0, 0.01, -0.02, 0.0, 0.0, 0.0, -0.0, 0.01, -0.01, 0.01, -0.01, 0.01, -0.03, 0.01, -0.02, 0.01, -0.02, 0.01, 0.0, 0.0, -0.01, 0.01, -0.01, 0.01, -0.01, 0.01, -0.05, 0.01], "structure": {"cell_A": [[7.286, 0.0, 0.0], [-3.643, 6.31, 0.0], [0.0, 0.0, 43.2]], "symbols": "Br Ni Br Br Ni Br Br Ni Br Br Ni Br Br Ni Br Br Ni Br Br Ni Br Br Ni Br Br Ni Br Br Ni Br Br Ni Br Br Ni Br V Tc V Tc V Tc V Tc V Tc V Tc V Tc V Tc V Tc V Tc V Tc V Tc V Tc V Tc V Tc V Tc V Tc V Tc V Tc V Tc V Tc", "substrate_atoms": 36, "positions_from_the_learned_potential_A": [[0.0, 0.0, 7.35], [1.82, 1.05, 8.77], [0.0, 2.1, 10.19], [1.82, 1.05, 13.42], [0.0, 2.1, 14.84], [0.0, 0.0, 16.26], [0.0, 2.1, 19.49], [0.0, 0.0, 20.91], [1.82, 1.05, 22.33], [-1.82, 3.15, 7.35], [0.0, 4.21, 8.77], [-1.82, 5.26, 10.19], [0.0, 4.21, 13.42], [-1.82, 5.26, 14.84], [-1.82, 3.15, 16.26], [-1.82, 5.26, 19.49], [-1.82, 3.15, 20.91], [-0.0, 4.21, 22.33], [3.64, 0.0, 7.35], [5.46, 1.05, 8.77], [3.64, 2.1, 10.19], [5.46, 1.05, 13.42], [3.64, 2.1, 14.84], [3.64, 0.0, 16.26], [3.64, 2.1, 19.49], [3.64, -0.0, 20.91], [5.46, 1.05, 22.33], [1.82, 3.15, 7.35], [3.64, 4.21, 8.77], [1.82, 5.26, 10.19], [3.64, 4.21, 13.42], [1.82, 5.26, 14.84], [1.82, 3.15, 16.26], [1.82, 5.26, 19.49], [1.82, 3.15, 20.91], [3.64, 4.21, 22.33], [-0.02, 6.2, 35.85], [2.41, 1.99, 35.1], [4.84, 1.99, 34.39], [-0.02, 6.19, 33.46], [2.41, 1.99, 32.56], [4.84, 1.99, 31.73], [-0.02, 6.2, 30.86], [2.41, 1.99, 30.0], [4.83, 1.99, 29.12], [-0.02, 6.19, 28.26], [2.4, 1.98, 27.36], [4.82, 2.01, 26.54], [-0.02, 6.19, 25.75], [2.39, 1.95, 24.97], [-0.02, 1.99, 35.85], [-1.24, 4.09, 35.1], [1.19, 4.09, 34.39], [-0.02, 1.99, 33.46], [-1.24, 4.09, 32.56], [1.19, 4.09, 31.73], [-0.02, 1.99, 30.86], [-1.24, 4.09, 30.0], [1.2, 4.09, 29.11], [-0.02, 1.99, 28.26], [-1.23, 4.09, 27.36], [1.22, 4.09, 26.53], [-0.03, 1.99, 25.74], [-1.17, 4.08, 24.96], [3.62, 4.09, 35.85], [2.41, 6.19, 35.1], [-2.45, 6.2, 34.39], [3.62, 4.09, 33.46], [2.41, 6.2, 32.56], [-2.45, 6.19, 31.73], [3.62, 4.09, 30.86], [2.41, 6.19, 30.0], [-2.45, 6.19, 29.11], [3.62, 4.09, 28.26], [2.4, 6.2, 27.36], [-2.47, 6.17, 26.52], [3.62, 4.09, 25.72], [2.35, 6.24, 24.96]], "relaxed_positions_A": [[0.0, 0.0, 7.35], [1.82, 1.05, 8.77], [0.0, 2.1, 10.19], [1.82, 1.05, 13.42], [0.0, 2.1, 14.84], [0.0, 0.0, 16.26], [0.0, 2.1, 19.45], [-0.05, 0.08, 20.89], [1.8, 1.03, 22.43], [-1.82, 3.15, 7.35], [0.0, 4.21, 8.77], [-1.82, 5.26, 10.19], [0.0, 4.21, 13.42], [-1.82, 5.26, 14.84], [-1.82, 3.15, 16.26], [-1.89, 5.26, 19.66], [-1.72, 3.14, 20.9], [-0.01, 4.19, 22.45], [3.64, 0.0, 7.35], [5.46, 1.05, 8.77], [3.64, 2.1, 10.19], [5.46, 1.05, 13.42], [3.64, 2.1, 14.84], [3.64, 0.0, 16.26], [3.69, 2.14, 19.68], [3.64, -0.01, 20.95], [5.47, 1.03, 22.46], [1.82, 3.15, 7.35], [3.64, 4.21, 8.77], [1.82, 5.26, 10.19], [3.64, 4.21, 13.42], [1.82, 5.26, 14.84], [1.82, 3.15, 16.26], [1.83, 5.19, 19.67], [1.76, 3.06, 20.91], [3.63, 4.18, 23.1], [-0.02, 6.2, 35.79], [2.41, 1.99, 35.05], [4.84, 1.99, 34.33], [-0.02, 6.2, 33.4], [2.41, 1.99, 32.5], [4.83, 1.99, 31.67], [-0.02, 6.2, 30.8], [2.41, 1.99, 29.91], [4.84, 1.99, 29.02], [-0.02, 6.2, 28.16], [2.41, 2.0, 27.27], [4.83, 2.01, 26.46], [-0.02, 6.21, 25.6], [2.4, 1.99, 24.81], [-0.02, 1.99, 35.79], [-1.24, 4.09, 35.05], [1.19, 4.1, 34.33], [-0.02, 1.99, 33.4], [-1.24, 4.1, 32.5], [1.19, 4.1, 31.67], [-0.02, 1.99, 30.8], [-1.23, 4.1, 29.91], [1.19, 4.1, 29.02], [-0.02, 2.0, 28.16], [-1.23, 4.1, 27.27], [1.21, 4.1, 26.46], [-0.02, 2.0, 25.59], [-1.21, 4.1, 24.8], [3.62, 4.1, 35.79], [2.41, 6.2, 35.05], [-2.45, 6.2, 34.33], [3.62, 4.1, 33.4], [2.41, 6.2, 32.5], [-2.45, 6.2, 31.67], [3.62, 4.1, 30.8], [2.4, 6.2, 29.9], [-2.45, 6.2, 29.02], [3.62, 4.1, 28.2], [2.41, 6.2, 27.26], [-2.46, 6.19, 26.46], [3.62, 4.1, 25.63], [2.4, 6.22, 24.8]], "largest_force_eV_per_A": 0.061}, "run_times": ["structure search with the learned potential PET-MAD and D3 (78 atoms): 86 s on 16 vCPUs (Intel Xeon).", "r²SCAN+rVV10 potentials and edges of a bulk crystal in our DFT code (6 atoms): 11 s on 16 vCPUs (Intel Xeon).", "HSE06 band edges of a bulk crystal in our DFT code (6 atoms): 20 s on 16 vCPUs (Intel Xeon).", "r²SCAN+rVV10 relaxation of a slab in our DFT code, 8 runs (36 to 78 atoms): 32 to 4,503 s each on 16 vCPUs (AMD EPYC, Intel Xeon).", "r²SCAN+rVV10 single point of a slab in our DFT code, 2 runs (78 atoms): 528 to 562 s each on 60 vCPUs (Intel Xeon).", "r²SCAN+rVV10 single point of a slab in our DFT code, 3 runs (36 to 42 atoms): 20 to 107 s each on 16 vCPUs (AMD EPYC, Intel Xeon)."]}